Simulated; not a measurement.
{"formula": "Fr2S2", "space_group": "Immm", "property": "relaxed structure and formation energy", "method": {"name": "r²SCAN+rVV10", "program": "dft", "known_error": "On compounds with a large volume per atom in our tests, it missed measured formation enthalpies by 0.06 eV per atom and volumes by 1.7% on average."}, "notes": ["A learned potential took the relaxation's first steps, and DFT finished it. No distortion of lower symmetry was looked for, except any that an order of spins or orbitals brings, so the crystal may be unstable against one.", "The values with spin–orbit coupling rest on a further run, with no atom moved. All the others leave it out.", "The hull is built from a list of measured and predicted phases of these elements, in the same method. Most of those were relaxed by a learned potential and then loosely by DFT, which in a few left the potential's cell as it was.", "Nearly all the compounds of Fr from which the hull is built are copies of like elements' compounds, so a missing competing phase is likelier than usual.", "Francium has no stable isotope, so this crystal is radioactive.", "The gap in r²SCAN+rVV10 is typically 20 to 30% too narrow, by our tests."], "structure": {"cell": {"a": 5.124, "b": 7.603, "c": 8.94}, "sites": [["Fr", "4i", 0, 0, 0.2556], ["S", "4g", 0, 0.361, 0]], "relaxed_in": "r²SCAN+rVV10", "before_relaxation": {"source": "a guess, made by putting other elements into another crystal's structure, with its cell estimated from like compounds, by learned potentials and a fit to DFT's volumes", "space_group": "Immm", "cell": {"a": 5.332, "b": 7.437, "c": 9.164}, "sites": [["Fr", "4i", 0, 0, 0.2705], ["S", "4g", 0, 0.3552, 0]]}}, "values": {"formation_energy_eV_per_atom": -1.07, "energy_above_hull_meV_per_atom": 9, "band_gap_eV": 1.59, "gap_is_direct": false, "least_direct_gap_eV": 1.8, "density_g_per_cm3": 4.87, "volume_Å3_per_atom": 43.53, "magnetic_order": "none", "formation_energy_with_spin_orbit_eV_per_atom": -1.075, "band_gap_with_spin_orbit_eV": 1.59, "least_direct_gap_with_spin_orbit_eV": 1.8, "dimensions_of_bonding": 3, "is_polar": false, "nearest_neighbours_Å": {"S–S": 2.11, "Fr–S": 3.53}, "neighbours": {"Fr": "6 S (4 at 3.53 and 2 at 3.57 Å)", "S": "1 S at 2.11 Å and 6 Fr (4 at 3.53 and 2 at 3.57 Å)"}, "lowest_mixture_of_other_formulas": [{"formula": "Fr2S3", "space_group": "Cmc2_1", "share_of_atoms": 0.625, "formation_energy_eV_per_atom": -0.96, "structure_is_by_analogy": true}, {"formula": "Fr2S", "space_group": "Pnma", "share_of_atoms": 0.375, "formation_energy_eV_per_atom": -1.187, "structure_is_by_analogy": true}], "energy_above_that_mixture_meV_per_atom": -25}, "notes_on_the_results": {"notes": ["The formation energy is relative to bcc Fr (a calculated form, as the solid has never been made) and orthorhombic S₈.", "The crystal lies 9 meV per atom above another structure of this formula, one built by analogy with a form of NaS, in space group P6_3/mmc. That structure has a formation energy of −1.078 eV per atom and 36.8 Å³ per atom, and is listed with 8 atoms in its primitive cell. On its own mesh of k-points, that structure's gap is 1.7 eV in r²SCAN+rVV10.", "The relaxed crystal is itself among the listed phases, one built by analogy with a form of CsS.", "No moments survive from a start with parallel spins.", "The band gap is indirect, from Γ to a point near k = (0, 0.34, 0). At their nearest, the two edges' k-points lie 0.28 Å⁻¹ apart. The least direct gap lies at a point near k = (0, 0.2, 0). Here k is in the reciprocal axes of the conventional cell."]}, "run_times": {"relaxation_and_ground_state": ["The learned potential PET-MAD, first guess at the structure, which DFT may not use (4 atoms): 12 s on 4 vCPUs (AMD EPYC).", "r²SCAN+rVV10 single point, 2 runs (4 atoms, 45 k-points): 8 s and 15 s (spin-polarised) on 4 vCPUs (AMD EPYC).", "r²SCAN+rVV10 relaxation (4 atoms, 45 k-points, 8 steps): 43 s on 4 vCPUs (AMD EPYC).", "r²SCAN+rVV10 relaxation (4 atoms, 256 k-points, 2 steps): 9 s on 16 vCPUs (AMD EPYC).", "r²SCAN+rVV10 single point with band energies, 3 runs (4 atoms, 72 k-points): from 9 s (bands at 12 k-points) to 17 s (bands at 71 k-points) on 4 vCPUs (AMD EPYC), summing to 35 s.", "r²SCAN+rVV10+SOC single point with band energies (4 atoms, 45 k-points, bands at 13 k-points): 27 s on 4 vCPUs (AMD EPYC).", "Together these used 12 vCPU-minutes."]}}